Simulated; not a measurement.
{"series": "Paramagnetic pairs with S on a site of Si in silicon, at the charge +1", "what_changes": "its partner (a small v is a vacancy)", "about": "These values are gathered from the members' own records, and the series may have further members that aren't given here. A pair of members is compared in the methods that have both. The methods disagree on it if two put it in opposite orders, each by more than any stated margin, and it's otherwise too close to tell if one is within that margin. Signs are counted likewise. A percentage is null where the mean size is within the margin. Agreement between methods doesn't show that they're right.", "quantities": [{"quantity": "the principal hyperfine coupling of ²⁹Si, for the shell and along the axis where it's largest in HSE06, in MHz", "methods_and_checks": ["These are calculated by DFT in VASP, in HSE06, a dielectric-dependent PBE0, r²SCAN and PBEsol, all at HSE06's static structure, with no spin–orbit coupling. Even in the hybrids, a small isotropic part can be off by tens of per cent or more for that reason, as each record's tests on radicals show. Each cell has one k-point. For the same spin density a coupling goes as 1/S. Against measured couplings, HSE06's median error in size was 7% for nuclei other than transition-metal guests' own, which passed our check, and 39% for those, which missed it: d³ and d⁵ ions were too small, and the d⁷ and d⁸ ions of Co, Ni and Cu too large."], "members": [{"member": "Au_Si, S = 1", "note": "another state is close", "HSE06": -80.5, "DD-PBE0": -70.2, "PBEsol": -60.5}, {"member": "C_Si, S = 1/2", "note": "its one k-point may be rough. In PBEsol this coupling differs between the one k-point and a mesh by 39% of the larger.", "HSE06": -46.6, "DD-PBE0": -39.2, "r²SCAN": -47.1, "PBEsol": -21.6}, {"member": "C_i, S = 1/2", "note": "no value for PBEsol, whose state differs from HSE06's", "HSE06": 35.3, "DD-PBE0": 22.3, "r²SCAN": 26.3}, {"member": "Ge_Si, S = 1/2", "HSE06": -31.5, "DD-PBE0": -29.0, "r²SCAN": -30.5, "PBEsol": -26.8}, {"member": "Ni_i, S = 1/2", "note": "the PAW file's error in its metal's a is large. In PBEsol this coupling differs between the one k-point and a mesh by 28% of the larger.", "HSE06": -80.9, "DD-PBE0": -59.2, "r²SCAN": -86.4, "PBEsol": -39.1}, {"member": "O_i, S = 1/2", "note": "In PBEsol this coupling differs between the one k-point and a mesh by 13% of the larger.", "HSE06": -291.0, "DD-PBE0": -235.0, "r²SCAN": -310.0, "PBEsol": -175.0}, {"member": "Pt_Si, S = 1/2", "note": "the PAW file's error in its metal's a is large. In PBEsol this coupling differs between the one k-point and a mesh by 36% of the larger."}, {"member": "S_Si, S = 1/2", "note": "its one k-point may be rough; its spin is spread widely. In PBEsol this coupling differs between the one k-point and a mesh by 29% of the larger.", "HSE06": -24.9, "DD-PBE0": -23.9, "r²SCAN": -29.8, "PBEsol": -20.6}, {"member": "Se_Si, S = 1/2", "note": "its one k-point may be rough; its spin is spread widely. In PBEsol this coupling differs between the one k-point and a mesh by 29% of the larger.", "HSE06": -27.9, "DD-PBE0": -26.5, "r²SCAN": -33.4, "PBEsol": -22.3}, {"member": "Sn_Si, S = 1/2", "note": "its spin is spread widely. In PBEsol this coupling differs between the one k-point and a mesh by 15% of the larger.", "HSE06": -53.8, "DD-PBE0": -48.7, "r²SCAN": -66.1, "PBEsol": -40.3}, {"member": "Te_Si, S = 1/2", "note": "its one k-point may be rough; its spin is spread widely. In PBEsol this coupling differs between the one k-point and a mesh by 26% of the larger.", "HSE06": -43.1, "DD-PBE0": -38.1, "r²SCAN": -49.4, "PBEsol": -29.5}, {"member": "Zn_Si, S = 1/2", "note": "its own record has a further note; its spin is spread widely. The energy changes little in HSE06 as the spin is shared otherwise among its atoms, so a real centre may share it otherwise, or show an average. In PBEsol this coupling differs between the one k-point and a mesh by 16% of the larger.", "HSE06": -133.0, "DD-PBE0": -101.0, "r²SCAN": -109.0}, {"member": "v_Si, S = 1/2", "HSE06": -415.0, "DD-PBE0": -368.0, "r²SCAN": -439.0, "PBEsol": -306.0}]}]}